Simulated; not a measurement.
{"property": "segregation of a dopant, solute or vacancy to a planar fault", "host": "AlN", "host_structure": "wurtzite", "fault": "I2 stacking fault on (0 0 0 1)", "guest": "Sn on a site of N, at a charge of −1", "series": ["Guests on sites of N at the I2 stacking fault on (0 0 0 1) in wurtzite AlN"], "definition": "A segregation energy is that of the cell with the guest at a site, less that with it at the reference, 12.2 Å from the fault's middle. A negative one means that the fault binds the guest. The cell has a uniform background of opposite charge, and no free carriers. The record is for this charge alone, which needn't be the stable one. The fault is polar: in r²SCAN an electron's potential energy steps by −0.576 eV across it, as the height rises towards the cation face. So a negative guest lies 0.576 eV higher anywhere below the fault, until free carriers screen the step. Its energies are shifted to count from the crystal on the other side, with the repeated cell's own field taken out. Every method takes r²SCAN's step, so they agree more than they otherwise would.", "method": "r²SCAN, with plane waves and PAW, in a fixed periodic cell of 240 sites, in which the faults lie 25 Å apart and the guest 10.8 Å from its images. The learned potential PET-MAD, which knows no charge, relaxed 24 starts, with the guest or its neighbours pushed off each site. r²SCAN relaxed every atom, from each ideal site and from a form off it, shaken and without symmetry. The plane waves faded out smoothly about a cutoff of 510 eV, with Gaussian smearing of 0.01 eV, and energies are taken to zero width. The k-mesh was 2×2×1, shifted off Γ. The DFT code's search for lower electronic states ran on each final structure, and included magnetic ones. HSE06 and PBEsol repeated the main sites as single points on r²SCAN's structures, at 480 and 480 eV. The structures were scaled by 1.002 for PBEsol, which brings the pure host to that functional's own volume. There is no spin–orbit coupling, and no vibration or temperature. Neighbours are listed out to 2.30 Å, or to 1.22 times the nearest one's distance if that is more.", "known_errors": "No segregation energy has been checked against a measurement. Wider or longer cells moved ten guests' energies by 0.003 eV (3%) on average, and at most by 0.019. A search with about three times the starts, and harder shakes, changed one of 32 cases drawn at random by over 0.01 eV: an interstitial H, by 0.08. None of those guests had a lone pair.", "segregation_energy_on_the_site_nearest_the_fault's_middle_eV": {"r2SCAN": -0.137, "HSE06": -0.166, "PBEsol": -0.137}, "agreement": "The methods agree on the sign. They span 0.029, or 20% of their mean size.", "lowest_site_near_the_fault": {"height_ang": 2.21, "segregation_energy_eV": {"r2SCAN": -0.173, "HSE06": -0.176, "PBEsol": -0.143}}, "sites": [{"height_ang": -0.31, "segregation_energy_eV": {"r2SCAN": -0.137, "HSE06": -0.166, "PBEsol": -0.137}, "r2SCAN": {"without_the_guest": {"stacking": "cubic", "neighbours_ang": "3 Al at 1.894, 1 Al at 1.909", "bader_charge_e": -2.49}, "neighbours_ang": "3 Al at 2.321, 1 Al at 2.359", "move_off_the_site_ang": 0.05, "bader_charge_e": -2.62, "gap_on_a_mesh_that_misses_the_band_edges_eV": 1.85}}, {"height_ang": 2.21, "segregation_energy_eV": {"r2SCAN": -0.173, "HSE06": -0.176, "PBEsol": -0.143}, "r2SCAN": {"without_the_guest": {"stacking": "cubic", "neighbours_ang": "3 Al at 1.894, 1 Al at 1.908", "bader_charge_e": -2.5}, "neighbours_ang": "4 Al at 2.323", "move_off_the_site_ang": 0.01, "bader_charge_e": -2.7, "gap_on_a_mesh_that_misses_the_band_edges_eV": 2.11}}, {"height_ang": -2.81, "segregation_energy_eV": {"r2SCAN": 0.374}, "r2SCAN": {"without_the_guest": {"stacking": "hexagonal", "neighbours_ang": "3 Al at 1.890, 1 Al at 1.896", "bader_charge_e": -2.5}, "neighbours_ang": "3 Al at 2.319, 1 Al at 2.364", "move_off_the_site_ang": 0.02, "bader_charge_e": -2.63, "gap_on_a_mesh_that_misses_the_band_edges_eV": 1.74}}, {"height_ang": 4.71, "segregation_energy_eV": {"r2SCAN": 0.066}, "r2SCAN": {"without_the_guest": {"stacking": "hexagonal", "neighbours_ang": "3 Al at 1.890, 1 Al at 1.896", "bader_charge_e": -2.5}, "neighbours_ang": "3 Al at 2.320, 1 Al at 2.331", "move_off_the_site_ang": 0.01, "bader_charge_e": -2.71, "gap_on_a_mesh_that_misses_the_band_edges_eV": 2.22}}, {"height_ang": -10.29, "segregation_energy_eV": {"r2SCAN": 0.579}, "r2SCAN": {"without_the_guest": {"stacking": "hexagonal", "neighbours_ang": "3 Al at 1.890, 1 Al at 1.896", "bader_charge_e": -2.5}, "neighbours_ang": "3 Al at 2.324, 1 Al at 2.352", "move_off_the_site_ang": 0.05, "bader_charge_e": -2.7, "gap_on_a_mesh_that_misses_the_band_edges_eV": 1.78}}, {"height_ang": 12.18, "role": "the reference", "stands_at_eV": 0.0, "r2SCAN": {"without_the_guest": {"stacking": "hexagonal", "neighbours_ang": "3 Al at 1.890, 1 Al at 1.896", "bader_charge_e": -2.5}, "neighbours_ang": "3 Al at 2.324, 1 Al at 2.352", "move_off_the_site_ang": 0.05, "bader_charge_e": -2.7, "gap_on_a_mesh_that_misses_the_band_edges_eV": 1.84}}], "clean_fault_r2SCAN": {"energy_mJ_per_m2": 210, "expansion_along_the_normal_ang": 0.069, "volume_for_each_site_ang3": 10.44}, "perfect_crystal_r2SCAN": {"space_group": "P6_3mc (186)", "unstrained_cell_to_which_the_indices_refer": {"a_ang": 3.107, "b_ang": 3.107, "c_ang": 4.979, "alpha": 90.0, "beta": 90.0, "gamma": 120.0}, "bulk_modulus_at_fixed_shape_and_sites_GPa": 211, "unstrained_gap_eV": 4.91}, "structures_r2SCAN": {"about": "The atoms are those nearest the guest, in Å from it, with z along the fault's normal.", "cell_ang": [[9.321, -5.382, 0.0], [0.0, 10.763, 0.0], [-1.554, -0.897, 24.964]], "at_a_height_of_-0.31_ang": ["Sn 0.000 0.000 0.000", "Al 1.882 1.087 0.815", "Al 0.000 -2.173 0.815", "Al -1.882 1.087 0.815", "Al 0.000 0.000 -2.359", "N -1.641 -0.947 -2.603", "N 1.641 -0.947 -2.603", "N 0.000 1.895 -2.603", "N 1.611 -2.835 0.067", "N -1.650 2.813 0.067", "N 1.650 2.813 0.067", "N 3.261 0.023 0.067", "N -1.611 -2.835 0.067", "N -3.261 0.023 0.067", "N 1.648 0.952 2.725", "N 0.000 -1.903 2.725", "N -1.648 0.952 2.725"], "at_the_reference": ["Sn 0.000 0.000 0.000", "Al -1.884 1.087 0.818", "Al 0.000 -2.175 0.818", "Al 1.883 1.087 0.818", "Al 0.000 0.000 -2.352", "Al 0.000 0.000 2.979", "N 1.638 0.946 -2.612", "N 0.000 -1.891 -2.612", "N -1.638 0.946 -2.612", "N 1.661 2.802 0.071", "N 3.257 0.037 0.071", "N -1.596 -2.839 0.071", "N 1.596 -2.839 0.071", "N -3.257 0.037 0.071", "N -1.661 2.802 0.071", "N -1.660 0.959 2.694", "N 0.000 -1.917 2.694", "N 1.660 0.959 2.694"]}, "run_times": ["r²SCAN relaxation of the perfect crystal, in the DFT code (4 atoms): 10 s on 8 vCPUs (AMD EPYC).", "r²SCAN relaxation of a fault, with single points of it and of the perfect crystal, in the DFT code, 2 runs (20 to 40 atoms): 39 to 118 s each on 16 vCPUs (AMD EPYC).", "a search of a guest's sites and forms on the learned potential PET-MAD (240 atoms): 236 s on 16 vCPUs (Intel Xeon).", "r²SCAN runs of the wide cell without a guest, in the DFT code, 2 runs (240 atoms): 12 to 79 s each on 16 vCPUs (AMD EPYC).", "r²SCAN relaxation and single point of a guest at one site, in the DFT code, 12 runs (240 atoms): 163 to 378 s each on 16 vCPUs (AMD EPYC, Intel Xeon).", "HSE06 single points on r²SCAN's structures, in the DFT code (240 atoms): 1,944 s on 32 vCPUs (AMD EPYC 9755).", "PBEsol search for the perfect crystal's volume, in the DFT code (4 atoms): 4 s on 8 vCPUs (AMD EPYC).", "PBEsol single points on r²SCAN's structures, in the DFT code, 3 runs (240 atoms): 64 to 92 s each on 16 vCPUs (AMD EPYC, Intel Xeon 6975P-C)."]}